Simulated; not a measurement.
{"formula": "AuRh2Se4", "space_group": "Fd-3m", "property": "electric field gradients and quadrupole couplings", "method": {"name": "r²SCAN", "program": "dft", "known_error": "In our tests on 74 crystals, 83 quadrupole couplings of various elements lay typically 10% from the measured ones, and within 25% four times in five, though small ones can be far off."}, "notes": ["The gradients are for atoms at rest. Vzz is the tensor's principal value of largest size.", "Spin–orbit coupling is left out, which can move the gradients at and beside Au. In our tests it moved some heavy elements' by next to nothing, and Bi's in Bi₂Se₃ by over half."], "caution": "Some of these results are doubtful; see the notes after them.", "structure": {"origin_choice": 2, "cell": {"a": 10.532}, "sites": [["Au", "8a", 0.125, 0.125, 0.125], ["Rh", "16d", 0.5, 0.5, 0.5], ["Se", "32e", 0.2644, 0.2644, 0.2644]], "relaxed_in": "r²SCAN", "starting_structure": "a guess, made by putting other elements into another crystal's structure, and relaxing or resizing it with learned potentials"}, "values": {"sites": {"Au": {"Vzz_1e21_V_per_m2": 0.0}, "Rh": {"Vzz_1e21_V_per_m2": -3.15, "asymmetry": 0.0, "Vzz_axis": "along ⟨111⟩"}, "Se": {"Vzz_1e21_V_per_m2": 6.99, "asymmetry": 0.0}}}, "ground_state": {"method": "r²SCAN", "program": "dft", "energy_above_hull_meV_per_atom": 33, "magnetic_order": "none"}, "notes_on_the_results": {"notes": ["Among the atoms of Rh, Vzz lies along 4 different directions.", "By Löwdin's projections, Rh's d orbitals hold 8.15 electrons, and dxy + dx²−y² − (dxz + dyz)/2 − dz² is −0.01, with z along the axis of Vzz. These counts move charge from anions to cations, so they compare only between sites with like neighbours, and to about 0.03 electron. A positive imbalance makes Vzz more positive, but uneven p orbitals, which aren't counted, often outweigh it.", "At Se, a coarser mesh of k-points may change the gradient by up to a quarter, or by 0.04 × 10²¹ V/m² where it is small."]}, "run_times": {"this_property": ["r²SCAN single point with electric field gradients, 2 runs (14 atoms): 14 s (7×7×7 k-mesh) and 19 s (9×9×9 k-mesh) on 4 vCPUs (AMD EPYC).", "r²SCAN single point (14 atoms, 7×7×7 k-mesh): 26 s on 4 vCPUs (Intel Xeon).", "Together these used 3.9 vCPU-minutes."]}}